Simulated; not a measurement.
{"title": "Ordered monolayers of R–NH₂ (R = octadecyl) on bare W(110)", "method": "Plane-wave PAW DFT in VASP 6.6.1, at 0 K with no vibrations. rev-vdW-DF2 relaxed the structures, and r²SCAN+rVV10, optB88-vdW and BEEF-vdW are single points on those. The three vdW-DFs use VASP's recommended PAW datasets at 500 eV, and r²SCAN+rVV10 harder ones at 600 eV. The single points have real-space projectors, a dipole correction and on a metal a finer mesh of k-points than the relaxations. Smearing is Gaussian, of 0.15 eV on a metal and otherwise 0.03, and energies are extrapolated to none. At each density, rigid molecules with extended chains were packed from random starts, the learned potential PET-MAD-S with D3 relaxed and varied the best of those, and DFT relaxed the lowest few. The free molecule is the lowest of up to four conformers, with its chain extended.", "known_errors": "This kind of calculation missed our marks against measured monolayers, each of which was compared at its measured density, or else at the one with the lowest energy per molecule. For 33 layers the change of work function was off by 0.5 to 0.6 eV (69 to 87%, by the functional), mostly too negative, which is about as poor as guessing one value. Only 8 of those were measured from a clean face, and there rev-vdW-DF2 was off by 0.4 eV (56%). The tilts of 22 were off by 23° (109%), mostly too large. The thicknesses of 13 were off by 18%, and the densities of 18 by 19%, both mostly too small. The energies are unchecked. A second, harder search of 55 random layers found a packing over 0.1 eV lower for 3 of them, by up to 0.3 eV (16%). It moved their changes of work function, which depend strongly on the packing, by about 0.14 eV (12%) on average, and by up to 1.6 eV. Finer k-points moved 16 layers' energies by at most 0.02 eV (0.3% on average). The layer is a perfect crystal with at most three molecules in its cell, on a flat face. So small a cell can space the heads unevenly, which overstates a layer's crowding. A real layer has disordered chains, domains and pinholes, and may rebuild the face, as thiolates do on Cu, Ag and Au by binding adatoms. The search started from the stated form of the head, with acidic protons free to move, so another form may be lower. No barrier to forming the layer, or to its falling apart, was calculated. The energies leave out the entropy that a gas loses on binding, and any solvent, so they don't by themselves say which density forms. ", "face": {"name": "bare W(110)", "made": "The slab was cut from the bulk crystal, with 4 atomic layers. The lowest 2 are held at the bulk's places. It keeps the lattice constants of r²SCAN+rVV10, and was relaxed again in each layer's own cell."}, "molecule": {"formula": "C₁₈H₃₉N", "smiles": "NCCCCCCCCCCCCCCCCCC", "R": "octadecyl"}, "equation": "R–NH₂ → RNH₂*", "notation": "* marks what is on the face, and a negative energy is downhill from the clean face and the gas. A tilt is from the face's normal, and the thickness runs from the clean face's highest atom to each molecule's highest, both other than H, and is averaged over the cell's molecules. The change of work function is that of the vacuum level over the face, against that under the slab.", "layers": [{"molecules_per_nm²": 4.72, "area_per_molecule_Å²": 21.2, "molecules_in_the_cell": 1, "k_points": "9×10", "energy_of_the_equation_per_molecule_eV": {"rev-vdW-DF2": -2.58, "r²SCAN+rVV10": -2.64, "optB88-vdW": -3.18, "BEEF-vdW": -2.06}, "energy_per_area_in_rev-vdW-DF2_eV_per_nm²": -12.2, "change_of_work_function_eV": {"rev-vdW-DF2": -2.93, "r²SCAN+rVV10": -3.11, "optB88-vdW": -2.93, "BEEF-vdW": -2.92}, "work_function_of_the_clean_slab_eV": {"rev-vdW-DF2": 5.07, "r²SCAN+rVV10": 5.02, "optB88-vdW": 5.07, "BEEF-vdW": 5.07}, "tilt_of_each_tail_degrees": [32], "thickness_Å": 21.9, "gauche_bonds_within_the_cell's_tails": 0, "each_molecule's_bonds_to_the_face_Å": ["N–W 2.33"], "packings_relaxed_with_the_potential": 73, "DFT's_other_packings_above_it_eV_per_molecule": [0.03, 0.04]}, {"molecules_per_nm²": 4.04, "area_per_molecule_Å²": 24.7, "molecules_in_the_cell": 2, "k_points": "4×9", "energy_of_the_equation_per_molecule_eV": {"rev-vdW-DF2": -2.61, "r²SCAN+rVV10": -2.74, "optB88-vdW": -3.22, "BEEF-vdW": -1.81}, "energy_per_area_in_rev-vdW-DF2_eV_per_nm²": -10.5, "change_of_work_function_eV": {"rev-vdW-DF2": -2.71, "r²SCAN+rVV10": -2.86, "optB88-vdW": -2.71, "BEEF-vdW": -2.7}, "work_function_of_the_clean_slab_eV": {"rev-vdW-DF2": 5.07, "r²SCAN+rVV10": 5.02, "optB88-vdW": 5.07, "BEEF-vdW": 5.07}, "tilt_of_each_tail_degrees": [47, 47], "thickness_Å": 17.9, "gauche_bonds_within_the_cell's_tails": 0, "each_molecule's_bonds_to_the_face_Å": ["N–W 2.30", "N–W 2.33"], "packings_relaxed_with_the_potential": 78, "DFT's_other_packings_above_it_eV_per_molecule": [0.02, 0.04]}, {"molecules_per_nm²": 3.54, "area_per_molecule_Å²": 28.3, "molecules_in_the_cell": 1, "k_points": "8×8", "energy_of_the_equation_per_molecule_eV": {"rev-vdW-DF2": -2.71, "r²SCAN+rVV10": -2.82, "optB88-vdW": -3.3, "BEEF-vdW": -1.98}, "energy_per_area_in_rev-vdW-DF2_eV_per_nm²": -9.6, "change_of_work_function_eV": {"rev-vdW-DF2": -2.6, "r²SCAN+rVV10": -2.74, "optB88-vdW": -2.59, "BEEF-vdW": -2.58}, "work_function_of_the_clean_slab_eV": {"rev-vdW-DF2": 5.07, "r²SCAN+rVV10": 5.02, "optB88-vdW": 5.06, "BEEF-vdW": 5.06}, "tilt_of_each_tail_degrees": [53], "thickness_Å": 16.1, "gauche_bonds_within_the_cell's_tails": 0, "each_molecule's_bonds_to_the_face_Å": ["N–W 2.31"], "packings_relaxed_with_the_potential": 78, "DFT's_other_packings_above_it_eV_per_molecule": [0.02, 0.14]}], "between_the_densities": {"molecules_per_nm²_with_the_lowest_energy_per_molecule": {"rev-vdW-DF2": 3.54, "r²SCAN+rVV10": 3.54, "optB88-vdW": 3.54, "BEEF-vdW": 4.72}, "one_density_is_within_0.05_eV_of_the_lowest_in_every_method": false, "energy_of_each_added_molecule_eV": {"from 3.54 to 4.04 per nm²": {"rev-vdW-DF2": -1.9, "r²SCAN+rVV10": -2.2, "optB88-vdW": -2.7, "BEEF-vdW": -0.6}, "from 4.04 to 4.72 per nm²": {"rev-vdW-DF2": -2.4, "r²SCAN+rVV10": -2.0, "optB88-vdW": -2.9, "BEEF-vdW": -3.6}}, "note": "An added molecule's energy is a small difference between two layers, which magnifies their errors several times."}, "structure_of_one_layer": {"molecules_per_nm²": 4.72, "cell_Å": [[0.913, 5.162, 0.0], [-3.65, 2.581, 0.0], [0.0, 0.0, 54.0]], "atoms_Å": ["W -2.74 3.87 1.00 held", "W -1.83 5.16 3.24 held", "W -1.83 1.29 5.48", "W -0.93 2.56 7.64", "W 0.00 3.87 1.00 held", "W 0.00 0.00 3.24 held", "W -2.74 3.88 5.48", "W -1.83 5.16 7.78", "W -1.83 1.29 1.00 held", "W -0.91 2.58 3.24 held", "W 0.00 3.87 5.50", "W -3.64 2.58 7.65", "N -1.85 4.99 10.10", "C -0.73 5.49 10.92", "C -0.76 5.08 12.39", "C 0.47 5.60 13.13", "C 0.56 5.16 14.59", "C 1.82 5.67 15.29", "C 1.94 5.23 16.75", "C 3.20 5.75 17.44", "C 3.33 5.31 18.90", "C 4.60 5.83 19.58", "C 4.73 5.38 21.03", "C 6.00 5.90 21.72", "C 6.13 5.44 23.17", "C 7.39 5.96 23.86", "C 7.52 5.51 25.31", "C 8.78 6.04 26.00", "C 8.92 5.60 27.46", "C 10.16 6.16 28.14", "C 10.30 5.73 29.60", "H -2.75 5.41 10.37", "H -1.96 3.97 10.18", "H -0.71 6.59 10.80", "H 0.20 5.13 10.44", "H -1.68 5.45 12.88", "H -0.80 3.98 12.47", "H 0.49 6.71 13.08", "H 1.38 5.27 12.59", "H 0.53 4.05 14.65", "H -0.34 5.51 15.14", "H 1.84 6.78 15.24", "H 2.71 5.33 14.74", "H 1.92 4.13 16.81", "H 1.05 5.58 17.32", "H 3.22 6.86 17.39", "H 4.09 5.41 16.87", "H 2.45 5.65 19.46", "H 3.32 4.20 18.95", "H 5.49 5.49 19.01", "H 4.61 6.94 19.53", "H 3.84 5.71 21.60", "H 4.72 4.27 21.08", "H 6.89 5.57 21.15", "H 6.01 7.00 21.68", "H 6.12 4.33 23.21", "H 5.24 5.77 23.74", "H 7.40 7.07 23.82", "H 8.28 5.64 23.29", "H 7.52 4.40 25.36", "H 6.63 5.83 25.88", "H 9.67 5.72 25.44", "H 8.78 7.15 25.96", "H 8.93 4.50 27.51", "H 8.02 5.92 28.03", "H 11.06 5.85 27.57", "H 10.14 7.27 28.09", "H 10.34 4.63 29.69", "H 9.44 6.07 30.20", "H 11.21 6.14 30.06"]}, "run_times": ["rev-vdW-DF2 relaxation of a molecule in VASP, with the learned potential PET-MAD-S choosing the steps, 2 runs (58 atoms): 467 to 495 s each on 32 vCPUs (AMD EPYC).", "single points of a molecule in VASP, in rev-vdW-DF2, optB88-vdW, BEEF-vdW (58 atoms): 461 s on 32 vCPUs (AMD EPYC).", "single points of a molecule in VASP, in r²SCAN+rVV10 (58 atoms): 605 s on 32 vCPUs (AMD EPYC).", "search over packings with the learned potential PET-MAD-S and D3, 2 runs (70 to 74 atoms): 305 to 318 s each on 16 vCPUs (AMD EPYC).", "rev-vdW-DF2 relaxation in VASP, with the learned potential PET-MAD-S choosing the steps, 10 runs (70 to 144 atoms): 2,120 to 18,051 s each on 32 vCPUs (AMD EPYC, Intel Xeon).", "rev-vdW-DF2 relaxation in VASP, with the learned potential PET-MAD-S choosing the steps, 10 runs (12 to 28 atoms): 734 to 4,964 s each on 16 vCPUs (AMD EPYC, Intel Xeon).", "single points in VASP, in rev-vdW-DF2, optB88-vdW, BEEF-vdW, 7 runs (70 to 144 atoms): 1,980 to 7,090 s each on 32 vCPUs (AMD EPYC, Intel Xeon).", "single points in VASP, in r²SCAN+rVV10, 6 runs (12 to 144 atoms): 4,456 to 16,236 s each on 32 vCPUs (AMD EPYC).", "single points in VASP, in rev-vdW-DF2, with spin, 3 runs (70 to 144 atoms): 793 to 1,450 s each on 32 vCPUs (AMD EPYC).", "single points in VASP, in rev-vdW-DF2, optB88-vdW, BEEF-vdW, 7 runs (12 to 28 atoms): 2,361 to 8,638 s each on 16 vCPUs (AMD EPYC, Intel Xeon).", "search over packings with the learned potential PET-MAD-S and D3 (144 atoms): 697 s on 32 vCPUs (AMD EPYC)."]}